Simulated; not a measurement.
{"reaction": "Ir(acac)(CO) + H2S → IrH(acac)(SH)(CO)", "what": "Oxidative addition in the gas: the metal inserts into the S–H bond of H2S.", "abbreviations": {"acac": "acetylacetonate, C5H7O2"}, "about": "One reaction of two uncharged molecules in the gas. The first is a precursor for atomic layer or chemical vapour deposition, a fragment of one or the product of its earlier exchanges, and the other a co-reactant, etchant, by-product or radical that it may meet. Such reactions run where doses overlap, and are only analogues of those on a surface. The reaction was listed by rule, so the same pair may react faster in another way, and its molecules may never have been made. Each is taken as a monomer, though some, such as BH3 and many of Al's, dimerise. Formulas show which atoms are joined, and no multiple bonds.", "method": {"program": "PySCF 2.15.1, in Gaussian basis sets with density fitting. Elements beyond Kr have scalar-relativistic core potentials, and lighter ones no relativity.", "search": "The learned potential OrbMol-v2 searched each molecule's shapes, conformers and spins. It sought the path from random guesses with the bonds half made, and by drawing the free molecules together, and followed each saddle down on both sides. Isomers of one complex are taken to interconvert freely.", "structures": "The lowest few forms of each molecule and the lowest path's saddles were relaxed in ωB97X-D3(BJ), in def2-TZVP with def2-SVP on C and H. So were that path's intermediates, and the reactants' complex and the deepest one where the potential binds them by over 34 kJ/mol, in one whole spin. That functional also gave the harmonic vibrations (by finite differences), the dipoles, the Mayer bond orders and the Hirshfeld charges, whose free atoms are spherical, spin-restricted Hartree–Fock ones.", "energies": "Single points on those structures in def2-TZVPD, with no counterpoise correction. ωB97M-V is the main method, and each molecule has the spin that is lowest in it. Open shells are unrestricted, and so is a singlet saddle, pair's complex or molecule with a partly filled d shell, where ωB97X-D3(BJ) finds that lower. Those states were tested for stability only in that functional, from which the others start. The d⁰ molecules of Cr, Ru and Os were tested too, unless a doubt says otherwise, but are taken as open shells only where all four functionals prefer that by 8 kJ/mol or more, since exact exchange favours it. Other singlet molecules are restricted and untested. r²SCAN has no exact exchange, and usually puts barriers too low. Spin–orbit coupling is left out, but for the levels of free O, OH and halogen atoms, which are from separate first-order PBE0 runs in our DFT code.", "thermal_terms": "Ideal gases at 1 bar, of rigid rotors with unscaled harmonic vibrations, each in one conformer. The entropy of modes under about 100 cm⁻¹ is damped by Grimme's formula. All the methods share these terms.", "rates": "Transition-state theory from the free reactants over each saddle, with Eckart's tunnelling. That is in series with their meeting, as hard spheres 5 Å across, and with the products' parting, by detailed balance with such a meeting (or for a single product, with its falling apart at kT/h). They're forward rates, in the limit of high pressure, with any complex in a steady state. An error of 10 kJ/mol changes one eightfold at 300 °C. The shared entropies' error can be tenfold too, and isn't in the spread."}, "known_errors": ["Against measurements on small molecules, ωB97M-V missed three of our five marks. Its reaction enthalpies are off by 7 kJ/mol on average (8%) in 27 cases with no transition metal, which passed, and by 20 (24%) in 14 with one, which missed. Its 16 rates of abstraction are off threefold on average, which passed. Its 12 other rates are off twentyfold, and their changes between like cases by 106%, which missed. The worst are its only two of transition metals: Ti(NMe2)4 with NH3 is ten million times too slow, for no known reason, and Fe(CO)4 with H2, which changes spin, 20,000 times too fast. Its 20 activation energies are off by 7 kJ/mol (42%), which missed. In that order CCSD(T), which lacks that Ti case, is off by 6%, 16%, elevenfold, eightfold and 21%. Four more cases have no calculated rate. Nearly all the rates are of silanes and germanes, and none is of Mo, W, Ru, Rh or Ir, nor of an exchange between centres, a silylation, an addition to an oxo or a transfer of O.", "In 47 random cases with a rate, most of them small, a separate search from other random starts gave one over ten times higher in 1 (2%), by 300,000 times, and over ten times lower in 2.", "DFT refines only the potential's lowest saddle for a stage, unless that fails. "], "molecules": {"Ir(acac)(CO)": {"spin": "singlet", "charges_e": ["Ir +0.11"], "dipole_D": 4.44, "symmetry_number": 1}, "H2S": {"spin": "singlet", "reacting_bonds": ["S–H 1.34 Å, order 0.99"], "charges_e": ["S -0.13"], "dipole_D": 1.16, "symmetry_number": 2}, "IrH(acac)(SH)(CO)": {"spin": "singlet", "reacting_bonds": ["Ir–S 2.28 Å, order 1.07", "Ir–H 1.53 Å, order 0.96"], "charges_e": ["Ir +0.23"], "dipole_D": 5.52, "symmetry_number": 1}}, "the_parted_bond_in_the_product": "S–H 2.97 Å, order 0.05", "reaction_enthalpy_at_298_K_kJ_mol": {"ωB97M-V": -200.1, "PW6B95-D3(BJ)": -194.7, "PBE0-D3(BJ)": -207.0, "r²SCAN-D4": -214.2, "range": "19.5 kJ/mol, 10% of their mean size", "signs": "agree"}, "of_which_zero_point_kJ_mol": 8.5, "reaction_entropy_at_298_K_J_mol_K": -153.8, "ωB97M-V_reaction_free_energy_at_1_bar_kJ_mol": {"100 °C": -142.4, "200 °C": -126.9, "300 °C": -111.5, "400 °C": -96.2}, "paths": [{"whole_spin": "singlet", "tries": 92, "path": "The lowest found. A lower one may exist.", "stages": [{"no_barrier": "On the potential the free reactants can fall together into the product with no barrier. ωB97X-D3(BJ) single points at 20 places on that approach, from +3 to -219 kJ/mol over those molecules in their lowest spins, show none over 4 kJ/mol, though one between two of them wouldn't show, and that functional and basis tend to bind more than ωB97M-V does."}], "lowest_complexes_found": [{"what": "the reactants' complex", "enthalpy_over_the_free_reactants_at_298_K_kJ_mol": {"ωB97M-V": -175.9, "PW6B95-D3(BJ)": -176.3, "PBE0-D3(BJ)": -187.5, "r²SCAN-D4": -186.2, "range": "11.6 kJ/mol, 6% of their mean size", "signs": "agree"}, "entropy_at_298_K_J_mol_K": -149.8, "parting": ["S–H 1.35 Å, order 0.94"], "forming": ["Ir–S 2.25 Å, order 0.90", "Ir–H 2.86 Å, order 0.00"], "charge_on_the_first_reactants_atoms_e": -0.24}]}], "rates": {"no_saddle": "The methods enter only by the reaction's free energy, so their agreement says nothing of the rate's error.", "°C": [100, 200, 300, 400], "log10_rate_constant_cm3_per_molecule_and_s": {"hard spheres": [-9.4, -9.3, -9.3, -9.3]}, "ωB97M-V_log10_chance_per_collision": [0.0, 0.0, 0.0, 0.0], "ωB97M-V_limited_at_300_°C_by": "the reactants' meeting, so this is only a ceiling, and the need to line up can make the real rate far lower"}, "doubts": ["A single product has to lose its energy in collisions, so at a reactor's low pressure the rate can be far lower, or the product may fall apart in another way."], "run_times": ["search over shapes, conformers and spins, with the learned potential OrbMol-v2, 3 runs (3 to 20 atoms): 6 to 168 s each on 4 vCPUs (AMD EPYC, Intel Xeon).", "ωB97X-D3(BJ) relaxations and vibrations, and single points in four functionals, in PySCF (17 atoms): 4,318 s on 8 vCPUs (AMD EPYC).", "ωB97X-D3(BJ) relaxations and vibrations, and single points in four functionals, in PySCF (3 atoms): 7 s on 4 vCPUs (Intel Xeon).", "ωB97X-D3(BJ) relaxations and vibrations, and single points in four functionals, in PySCF (20 atoms): 2,770 s on 16 vCPUs (AMD EPYC).", "search for a reaction's path, with the learned potential OrbMol-v2 (20 atoms): 328 s on 16 vCPUs (Intel Xeon).", "ωB97X-D3(BJ) single points along a path, in PySCF (20 atoms): 1,089 s on 16 vCPUs (AMD EPYC).", "ωB97X-D3(BJ) relaxation of a complex, its vibrations, and single points in four functionals, in PySCF (20 atoms): 1,890 s on 16 vCPUs (AMD EPYC)."]}